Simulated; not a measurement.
{"material": "Fd-3m Gd₂Ti₂O₇(110) on Fd-3m Lu₂Ti₂O₇(110)", "family": "junctions of semiconductors and insulators", "design": {"substrate": "Lu2Ti2O7", "film": "Gd2Ti2O7", "fit": 1}, "method": "One abrupt interface between two stoichiometric slabs in vacuum, at 0 K, with the film strained to the substrate. Indices are on the axes of each space group's standard setting. Each crystal was relaxed beforehand in r²SCAN+rVV10 in VASP. The learned potential PET-MAD ranked its faces and endings, and with D3 chose the arrangement, and but for magnetic metals and some other magnets set the film's thinning and inner displacements and each slab's far face, which DFT holds as they are. r²SCAN+rVV10 in our DFT code (PAW, 480 eV, dipole correction) relaxed up to 6 Å on each side of the interface, and the same atoms of each slab alone, for up to three pairs of endings. The values are those of the pair with the highest work of separation less the cost of its two cuts, which is the potential's less what the bare slabs gain in DFT. Band edges are those of the unstrained bulk crystals in HSE06, plus any spin–orbit shift from r²SCAN in VASP, lined up by the atoms' potentials in each slab's middle, and followed to the interface along any field there.", "check_against_measurements": {"summary": "The valence offsets were compared with published measurements on 103 pairs, whatever face was measured, and the conduction offsets on 40, many of them derived from measured gaps. They were 0.91 and 0.93 eV off (root mean square). Half of the valence offsets were within 0.38 eV, but 19 missed by over 1 eV, and the worst by 3.9 eV. Sorted afterwards, those with a face that is said to be made neutral by a partly filled plane, or with a warning of a field, did no better than predicting no change, and those with a gap of over 6 eV were about 1.2 eV off. The work and the dipole are unchecked. About a fifth of the library was added after this comparison: most of its magnets, ordered alloys and semimetals, every crystal of over 24 atoms, and those with Pr, Nd or a noble gas.", "properties": {"valence offset": {"bar": "missed, with a mean error in a change of 0.92 eV, against a bar of 0.35 and 1.76 for predicting no change", "least_change_taken_as_resolved": "0.95 eV"}, "conduction offset": {"bar": "missed, with a mean error in a change of 0.70 eV, against a bar of 0.35 and 1.42 for predicting no change", "least_change_taken_as_resolved": "0.95 eV"}}}, "known_limit": "Where our DFT code holds a lanthanide's 4f shell in the core, it uses pslibrary's PAW files with an added f projector. That projector was set by agreement with VASP, so a repeat in VASP isn't wholly independent.", "warnings": ["The 4f electrons of Gd and Lu are held in the core, as for a trivalent atom, by pslibrary's PAW files with an added f projector that was set by agreement with VASP.", "Nothing tests how far the two crystals would react in time, or whether this interface could be grown. Other faces, endings or oxygen contents can give very different values."], "caution": "Some of these results are doubtful; see the notes after them.", "substrate": {"formula": "Lu2Ti2O7", "space_group": "Fd-3m", "lattice_lengths_A": [9.937, 9.937, 9.937], "face": "(110)", "cells_in_the_ending": 1, "outer_planes_before_relaxing": "LuTiO₂, O₂ at 0.6 Å, Lu₂Ti₂O₆ at 2.0 Å (the cut goes through a plane of Lu₂Ti₂O₄, and leaves it partly filled, with LuTiO₂)", "on_the_relaxed_bare_face": "each element's outermost atom lies at a depth of 0.0 Å for O, 0.3 Å for Ti and 0.3 Å for Lu", "hse06_gap_eV": 4.27, "r2scan_rvv10_gap_without_spin_orbit_coupling_eV": 3.05, "spin_orbit_coupling_included": true, "bare_ionisation_energy_eV": 7.09, "bare_electron_affinity_eV": 2.82}, "film": {"formula": "Gd2Ti2O7", "space_group": "Fd-3m", "lattice_lengths_A": [10.132, 10.132, 10.132], "face": "(110)", "cells_in_the_ending": 1, "outer_planes_before_relaxing": "O₂, GdTi at 0.3 Å, O₂ at 0.7 Å, Gd₂Ti₂O₆ at 2.1 Å (the cut goes through a plane of O₄, and leaves it partly filled, with O₂)", "on_the_relaxed_bare_face": "each element's outermost atom lies at a depth of 0.0 Å for O, 0.3 Å for Gd and 0.4 Å for Ti", "note": "The lattice lengths are the unstrained crystal's, and the bare levels the strained film's.", "hse06_gap_eV": 4.49, "r2scan_rvv10_gap_without_spin_orbit_coupling_eV": 3.29, "spin_orbit_coupling_included": true, "bare_ionisation_energy_eV": 6.88, "bare_electron_affinity_eV": 2.39}, "fit": "1 cell of Gd₂Ti₂O₇(110) on 1 of Lu₂Ti₂O₇(110), with [1-10] along [1-10], in 69.8 Å² and 264 atoms; the film is strained by −1.9% and −1.9% in the plane and +1.6% along its normal", "values": {"valence_offset_eV": -0.14, "conduction_offset_eV": 0.08, "work_of_separation_J_per_m2": 2.66, "shortest_distance_across_A": 1.93, "interface_dipole_eV": -0.35, "alignment": "between types I and II, as the two conduction edges are nearly level"}, "standard_errors": {}, "definitions": {"valence_offset_eV": "The film's valence edge less the substrate's.", "conduction_offset_eV": "The film's conduction edge less the substrate's.", "work_of_separation_J_per_m2": "The energy to part the interface into two relaxed slabs, with the film still strained.", "shortest_distance_across_A": "The shortest distance between an atom of the substrate and one of the film.", "interface_dipole_eV": "How far joining raises the film's levels against the substrate's, from where a common vacuum level puts them."}, "search": ["the learned potential PET-MAD, with D3's dispersion, relaxed 32 placings, and has a work of separation of 2.71 J/m² for this one", "Lu₂Ti₂O₇ ends, before relaxing and in one cell of its face, in LuTiO₂, O₂ at 0.6 Å, Lu₂Ti₂O₆ at 2.0 Å (the cut goes through a plane of Lu₂Ti₂O₄, and leaves it partly filled, with LuTiO₂)", "Gd₂Ti₂O₇ ends, before relaxing and in one cell of its face, in O₂, GdTi at 0.3 Å, O₂ at 0.7 Å, Gd₂Ti₂O₆ at 2.1 Å (the cut goes through a plane of O₄, and leaves it partly filled, with O₂)", "the potential has no spin, and was given Y in place of Gd"], "other_endings": [], "bonding": "shortest distance across 1.93 Å (O–Ti, the film's atom first); contacts within 1.17 times their covalent radii and 0.7 Å of both atoms' shortest: O–Ti 4.3 per nm² at 1.93–1.96 Å, Ti–O 4.3 per nm² at 1.96–1.97 Å, O–Lu 5.7 per nm² at 2.11–2.51 Å, Gd–O 5.7 per nm² at 2.22–2.45 Å", "structure": {"cell_A": [[7.027, 0.0, 0.0], [0.0, 9.937, 0.0], [0.0, 0.0, 57.6]], "symbols": "O O Lu Ti O O Lu Lu Ti Ti O O O O O O O O O O Lu Lu Ti Ti O O O O Lu Lu Ti Ti O O O O O O O O O O Lu Lu Ti Ti O O O O Lu Lu Ti Ti O O O O O O O O O O Lu Lu Ti Ti O O O O Lu Lu Ti Ti O O O O O O O O O O Lu Lu Ti Ti O O O O Lu Lu Ti Ti O O O O O O O O O O Lu Lu Ti Ti O O O O Lu Lu Ti Ti O O O O O O O O Lu Ti O O O O Gd Ti O O Gd Gd Ti Ti O O O O O O O O O O Gd Gd Ti Ti O O O O Gd Gd Ti Ti O O O O O O O O O O Gd Gd Ti Ti O O O O Gd Gd Ti Ti O O O O O O O O O O Gd Gd Ti Ti O O O O Gd Gd Ti Ti O O O O O O O O O O Gd Gd Ti Ti O O O O Gd Gd Ti Ti O O O O O O O O O O Gd Gd Ti Ti O O O O Gd Gd Ti Ti O O O O O O O O Gd Ti O O", "substrate_atoms": 132, "positions_from_the_learned_potential_A": [[1.92, 7.41, 7.19], [5.1, 7.41, 7.19], [7.02, 8.84, 7.52], [3.51, 8.39, 7.48], [4.9, 9.9, 7.66], [2.13, 9.89, 7.66], [5.26, 6.29, 9.16], [1.76, 6.29, 9.16], [5.19, 1.1, 9.1], [1.84, 1.09, 9.11], [7.02, 7.7, 9.23], [3.51, 5.11, 9.13], [3.51, 1.99, 9.0], [0.0, 0.98, 8.63], [3.51, 7.9, 9.21], [7.02, 4.83, 9.01], [5.1, 9.93, 10.55], [5.56, 2.56, 10.44], [1.47, 2.56, 10.43], [1.92, 9.93, 10.55], [3.51, 3.63, 10.59], [0.0, 8.56, 11.14], [3.51, 8.68, 11.03], [7.03, 3.84, 10.56], [2.08, 7.5, 11.27], [1.42, 5.02, 11.2], [5.6, 5.02, 11.2], [4.95, 7.5, 11.27], [1.7, 1.4, 12.64], [5.33, 1.4, 12.63], [1.77, 6.14, 12.68], [5.27, 6.14, 12.68], [3.51, 2.57, 12.58], [7.02, 0.06, 12.71], [0.0, 7.04, 12.7], [3.51, 5.46, 12.71], [7.03, 2.93, 12.63], [3.51, 9.61, 12.62], [1.47, 4.97, 14.14], [2.05, 7.45, 14.14], [4.98, 7.45, 14.14], [5.56, 4.97, 14.14], [0.0, 8.69, 14.43], [3.51, 3.73, 14.43], [0.0, 3.73, 14.43], [3.51, 8.69, 14.43], [5.56, 2.48, 14.72], [4.98, 0.0, 14.72], [2.05, 0.0, 14.72], [1.47, 2.48, 14.72], [5.27, 6.21, 16.19], [1.76, 6.21, 16.19], [5.27, 1.24, 16.19], [1.76, 1.24, 16.19], [0.0, 7.45, 16.19], [3.51, 4.97, 16.19], [3.51, 2.08, 16.19], [0.0, 0.41, 16.19], [3.51, 7.86, 16.19], [0.0, 4.56, 16.19], [4.98, 0.0, 17.65], [5.56, 2.48, 17.65], [1.47, 2.48, 17.65], [2.05, 0.0, 17.65], [3.51, 3.73, 17.94], [0.0, 8.69, 17.94], [3.51, 8.69, 17.94], [0.0, 3.73, 17.94], [2.05, 7.45, 18.23], [1.47, 4.97, 18.23], [5.56, 4.97, 18.23], [4.98, 7.45, 18.23], [1.76, 1.24, 19.7], [5.27, 1.24, 19.7], [1.76, 6.21, 19.7], [5.27, 6.21, 19.7], [3.51, 2.48, 19.7], [0.0, 0.0, 19.7], [0.0, 7.04, 19.7], [3.51, 5.38, 19.7], [0.0, 2.89, 19.7], [3.51, 9.53, 19.7], [1.47, 4.97, 21.17], [2.05, 7.45, 21.17], [4.98, 7.45, 21.17], [5.56, 4.97, 21.17], [0.0, 8.69, 21.46], [3.51, 3.73, 21.46], [0.0, 3.73, 21.46], [3.51, 8.69, 21.46], [5.56, 2.48, 21.74], [4.98, 0.0, 21.74], [2.05, 0.0, 21.74], [1.47, 2.48, 21.74], [5.27, 6.21, 23.24], [1.76, 6.22, 23.23], [5.28, 1.24, 23.22], [1.77, 1.24, 23.22], [7.03, 7.45, 23.22], [3.51, 4.97, 23.22], [3.52, 2.07, 23.22], [0.0, 0.42, 23.22], [3.51, 7.88, 23.22], [7.02, 4.54, 23.22], [4.96, 0.0, 24.68], [5.57, 2.48, 24.69], [1.46, 2.48, 24.69], [2.06, 0.0, 24.68], [3.52, 3.74, 24.98], [0.01, 8.7, 24.97], [3.52, 8.68, 25.01], [0.0, 3.73, 25.0], [2.05, 7.45, 25.28], [1.46, 4.97, 25.28], [5.56, 4.97, 25.28], [4.97, 7.45, 25.28], [1.76, 1.26, 26.71], [5.26, 1.25, 26.73], [1.78, 6.2, 26.77], [5.29, 6.2, 26.77], [3.51, 2.49, 26.74], [7.03, 0.02, 26.71], [0.0, 7.02, 26.74], [3.52, 5.37, 26.75], [0.0, 2.91, 26.76], [3.51, 9.53, 26.76], [1.44, 4.96, 28.21], [5.59, 4.96, 28.21], [3.52, 3.69, 28.52], [0.01, 3.69, 28.55], [5.55, 2.48, 28.82], [1.47, 2.48, 28.83], [5.47, 2.53, 50.41], [1.56, 2.53, 50.41], [3.51, 3.99, 50.1], [0.0, 3.52, 50.05], [1.39, 5.01, 49.86], [5.64, 5.01, 49.86], [1.75, 1.33, 48.44], [5.27, 1.34, 48.44], [1.67, 6.1, 48.37], [5.36, 6.1, 48.37], [3.51, 2.78, 48.38], [7.03, 0.13, 48.45], [0.0, 6.98, 48.48], [3.52, 5.98, 48.83], [0.0, 2.98, 48.33], [3.51, 9.76, 48.51], [1.55, 4.97, 46.94], [2.07, 7.53, 47.03], [4.96, 7.53, 47.03], [5.47, 4.97, 46.94], [0.0, 8.68, 46.84], [3.52, 3.59, 46.39], [0.0, 3.7, 46.45], [3.52, 8.82, 46.92], [5.6, 2.51, 46.24], [4.94, 0.05, 46.29], [2.09, 0.05, 46.29], [1.43, 2.51, 46.23], [5.22, 6.35, 44.82], [1.81, 6.36, 44.82], [5.28, 1.17, 44.79], [1.76, 1.17, 44.79], [7.03, 7.55, 44.86], [3.51, 5.0, 44.76], [3.51, 2.05, 44.77], [0.0, 0.48, 44.78], [3.51, 7.92, 44.8], [7.03, 4.6, 44.83], [4.95, 0.0, 43.33], [5.59, 2.48, 43.34], [1.44, 2.48, 43.34], [2.07, 0.0, 43.33], [3.51, 3.73, 43.0], [0.0, 8.69, 42.99], [3.51, 8.69, 42.99], [0.0, 3.73, 43.0], [2.08, 7.45, 42.66], [1.44, 4.97, 42.66], [5.59, 4.97, 42.66], [4.95, 7.45, 42.66], [1.76, 1.24, 41.18], [5.27, 1.24, 41.18], [1.76, 6.21, 41.18], [5.27, 6.21, 41.17], [3.51, 2.51, 41.18], [0.0, 9.91, 41.18], [0.0, 7.02, 41.17], [3.51, 5.4, 41.18], [0.0, 2.92, 41.18], [3.51, 9.5, 41.18], [1.44, 4.97, 39.69], [2.08, 7.45, 39.7], [4.95, 7.45, 39.7], [5.59, 4.97, 39.69], [0.0, 8.69, 39.36], [3.51, 3.72, 39.35], [0.0, 3.72, 39.35], [3.52, 8.69, 39.36], [5.59, 2.48, 39.02], [4.95, 0.0, 39.02], [2.08, 0.0, 39.02], [1.44, 2.48, 39.02], [5.27, 6.21, 37.54], [1.76, 6.21, 37.54], [5.27, 1.24, 37.54], [1.76, 1.24, 37.53], [0.0, 7.48, 37.54], [3.51, 4.94, 37.54], [3.51, 2.05, 37.53], [0.0, 0.43, 37.54], [3.52, 7.89, 37.54], [0.0, 4.53, 37.54], [4.95, 0.0, 36.05], [5.59, 2.48, 36.06], [1.44, 2.48, 36.06], [2.07, 0.0, 36.05], [3.51, 3.73, 35.72], [0.0, 8.69, 35.71], [3.51, 8.69, 35.71], [0.0, 3.73, 35.72], [2.08, 7.45, 35.38], [1.44, 4.97, 35.38], [5.59, 4.97, 35.38], [4.95, 7.45, 35.38], [1.76, 1.24, 33.93], [5.27, 1.24, 33.93], [1.77, 6.2, 33.92], [5.29, 6.21, 33.92], [3.51, 2.51, 33.91], [7.02, 9.91, 33.91], [0.0, 7.01, 33.91], [3.51, 5.41, 33.91], [7.03, 2.93, 33.92], [3.51, 9.5, 33.92], [1.45, 4.97, 32.43], [2.07, 7.45, 32.43], [4.96, 7.45, 32.44], [5.57, 4.97, 32.42], [0.01, 8.68, 32.11], [3.51, 3.73, 32.11], [0.01, 3.73, 32.13], [3.52, 8.68, 32.13], [5.58, 2.48, 31.8], [4.95, 0.0, 31.79], [2.07, 0.0, 31.79], [1.44, 2.48, 31.8], [5.27, 6.19, 30.3], [1.76, 6.2, 30.29], [5.27, 1.25, 30.34], [1.76, 1.24, 30.33], [7.03, 7.47, 30.3], [3.51, 4.92, 30.27], [3.51, 2.05, 30.31], [0.0, 0.46, 30.32], [3.51, 7.9, 30.32], [0.0, 4.51, 30.32], [4.98, 0.01, 28.84], [2.06, 0.01, 28.84], [0.0, 8.72, 28.51], [3.52, 8.72, 28.55], [2.08, 7.45, 28.21], [4.94, 7.45, 28.2]], "relaxed_positions_A": [[1.92, 7.41, 7.19], [5.1, 7.41, 7.19], [7.02, 8.84, 7.52], [3.51, 8.39, 7.48], [4.9, 9.9, 7.66], [2.13, 9.89, 7.66], [5.26, 6.29, 9.16], [1.76, 6.29, 9.16], [5.19, 1.1, 9.1], [1.84, 1.09, 9.11], [7.02, 7.7, 9.23], [3.51, 5.11, 9.13], [3.51, 1.99, 9.0], [0.0, 0.98, 8.63], [3.51, 7.9, 9.21], [7.02, 4.83, 9.01], [5.1, 9.93, 10.55], [5.56, 2.56, 10.44], [1.47, 2.56, 10.43], [1.92, 9.93, 10.55], [3.51, 3.63, 10.59], [0.0, 8.56, 11.14], [3.51, 8.68, 11.03], [7.03, 3.84, 10.56], [2.08, 7.5, 11.27], [1.42, 5.02, 11.2], [5.6, 5.02, 11.2], [4.95, 7.5, 11.27], [1.7, 1.4, 12.64], [5.33, 1.4, 12.63], [1.77, 6.14, 12.68], [5.27, 6.14, 12.68], [3.51, 2.57, 12.58], [7.02, 0.06, 12.71], [0.0, 7.04, 12.7], [3.51, 5.46, 12.71], [7.03, 2.93, 12.63], [3.51, 9.61, 12.62], [1.47, 4.97, 14.14], [2.05, 7.45, 14.14], [4.98, 7.45, 14.14], [5.56, 4.97, 14.14], [0.0, 8.69, 14.43], [3.51, 3.73, 14.43], [0.0, 3.73, 14.43], [3.51, 8.69, 14.43], [5.56, 2.48, 14.72], [4.98, 0.0, 14.72], [2.05, 0.0, 14.72], [1.47, 2.48, 14.72], [5.27, 6.21, 16.19], [1.76, 6.21, 16.19], [5.27, 1.24, 16.19], [1.76, 1.24, 16.19], [0.0, 7.45, 16.19], [3.51, 4.97, 16.19], [3.51, 2.08, 16.19], [0.0, 0.41, 16.19], [3.51, 7.86, 16.19], [0.0, 4.56, 16.19], [4.98, 0.0, 17.65], [5.56, 2.48, 17.65], [1.47, 2.48, 17.65], [2.05, 0.0, 17.65], [3.51, 3.73, 17.94], [0.0, 8.69, 17.94], [3.51, 8.69, 17.94], [0.0, 3.73, 17.94], [2.05, 7.45, 18.23], [1.47, 4.97, 18.23], [5.56, 4.97, 18.23], [4.98, 7.45, 18.23], [1.76, 1.24, 19.7], [5.27, 1.24, 19.7], [1.76, 6.21, 19.7], [5.27, 6.21, 19.7], [3.51, 2.48, 19.7], [0.0, 0.0, 19.7], [0.0, 7.04, 19.7], [3.51, 5.38, 19.7], [0.0, 2.89, 19.7], [3.51, 9.53, 19.7], [1.47, 4.97, 21.17], [2.05, 7.45, 21.17], [4.98, 7.45, 21.17], [5.56, 4.97, 21.17], [0.0, 8.69, 21.46], [3.51, 3.73, 21.46], [0.0, 3.73, 21.46], [3.51, 8.69, 21.46], [5.56, 2.48, 21.74], [4.98, 0.0, 21.74], [2.05, 0.0, 21.74], [1.47, 2.48, 21.74], [5.27, 6.21, 23.2], [1.76, 6.21, 23.2], [5.27, 1.24, 23.21], [1.77, 1.24, 23.21], [7.03, 7.44, 23.2], [3.51, 4.98, 23.2], [3.51, 2.08, 23.21], [0.0, 0.4, 23.21], [3.51, 7.86, 23.21], [7.03, 4.56, 23.21], [4.97, 0.0, 24.67], [5.57, 2.48, 24.68], [1.46, 2.48, 24.68], [2.06, 0.0, 24.67], [3.52, 3.75, 24.96], [0.0, 8.7, 24.93], [3.52, 8.68, 24.99], [0.0, 3.74, 24.97], [2.04, 7.45, 25.25], [1.48, 4.96, 25.24], [5.54, 4.97, 25.24], [4.99, 7.45, 25.25], [1.76, 1.27, 26.66], [5.27, 1.26, 26.66], [1.77, 6.2, 26.72], [5.27, 6.2, 26.73], [3.51, 2.48, 26.69], [7.03, 0.05, 26.63], [0.0, 7.02, 26.7], [3.51, 5.34, 26.73], [0.0, 2.89, 26.73], [3.51, 9.55, 26.73], [1.42, 4.96, 28.17], [5.6, 4.96, 28.17], [3.52, 3.66, 28.47], [0.0, 3.69, 28.51], [5.52, 2.49, 28.78], [1.5, 2.49, 28.78], [5.47, 2.53, 50.43], [1.56, 2.53, 50.43], [3.51, 3.99, 50.12], [0.0, 3.52, 50.07], [1.39, 5.01, 49.88], [5.64, 5.01, 49.88], [1.75, 1.34, 48.45], [5.27, 1.34, 48.46], [1.67, 6.1, 48.39], [5.36, 6.1, 48.39], [3.51, 2.78, 48.4], [7.03, 0.13, 48.47], [0.0, 6.99, 48.5], [3.52, 5.98, 48.85], [0.0, 2.98, 48.35], [3.51, 9.76, 48.52], [1.55, 4.97, 46.96], [2.07, 7.53, 47.05], [4.96, 7.53, 47.05], [5.47, 4.97, 46.96], [0.0, 8.68, 46.86], [3.52, 3.59, 46.41], [0.0, 3.7, 46.47], [3.52, 8.82, 46.94], [5.6, 2.52, 46.26], [4.94, 0.05, 46.31], [2.09, 0.05, 46.31], [1.43, 2.52, 46.25], [5.22, 6.36, 44.84], [1.81, 6.36, 44.84], [5.28, 1.17, 44.81], [1.76, 1.17, 44.81], [7.03, 7.55, 44.88], [3.51, 5.0, 44.78], [3.51, 2.05, 44.79], [0.0, 0.48, 44.8], [3.51, 7.93, 44.82], [7.03, 4.6, 44.84], [4.95, 0.0, 43.35], [5.59, 2.48, 43.36], [1.44, 2.48, 43.36], [2.07, 0.0, 43.35], [3.51, 3.73, 43.02], [0.0, 8.69, 43.01], [3.51, 8.69, 43.01], [0.0, 3.73, 43.02], [2.08, 7.45, 42.68], [1.44, 4.97, 42.68], [5.59, 4.97, 42.68], [4.95, 7.45, 42.68], [1.76, 1.24, 41.2], [5.27, 1.24, 41.2], [1.76, 6.21, 41.19], [5.27, 6.21, 41.19], [3.51, 2.51, 41.2], [0.0, 9.91, 41.2], [0.0, 7.02, 41.19], [3.51, 5.4, 41.2], [0.0, 2.92, 41.2], [3.51, 9.5, 41.2], [1.44, 4.97, 39.71], [2.08, 7.45, 39.72], [4.95, 7.45, 39.72], [5.59, 4.97, 39.71], [0.0, 8.7, 39.38], [3.51, 3.72, 39.37], [0.0, 3.73, 39.37], [3.52, 8.7, 39.38], [5.59, 2.48, 39.04], [4.95, 0.01, 39.04], [2.08, 0.0, 39.04], [1.44, 2.48, 39.04], [5.27, 6.21, 37.56], [1.76, 6.21, 37.56], [5.27, 1.24, 37.55], [1.76, 1.24, 37.55], [0.0, 7.48, 37.56], [3.51, 4.94, 37.56], [3.51, 2.05, 37.55], [0.0, 0.43, 37.56], [3.52, 7.89, 37.56], [0.0, 4.54, 37.56], [4.95, 0.0, 36.07], [5.59, 2.48, 36.08], [1.44, 2.48, 36.08], [2.07, 0.0, 36.07], [3.51, 3.73, 35.74], [0.0, 8.69, 35.73], [3.51, 8.69, 35.73], [0.0, 3.73, 35.74], [2.08, 7.45, 35.4], [1.44, 4.97, 35.4], [5.59, 4.97, 35.4], [4.95, 7.45, 35.4], [1.76, 1.24, 33.91], [5.27, 1.24, 33.91], [1.76, 6.21, 33.92], [5.27, 6.21, 33.92], [3.51, 2.52, 33.91], [7.03, 9.9, 33.91], [0.0, 6.99, 33.92], [3.51, 5.42, 33.92], [7.03, 2.95, 33.92], [3.51, 9.48, 33.92], [1.45, 4.98, 32.43], [2.07, 7.45, 32.44], [4.96, 7.45, 32.44], [5.58, 4.98, 32.43], [-0.0, 8.68, 32.09], [3.51, 3.73, 32.08], [0.0, 3.73, 32.12], [3.51, 8.68, 32.11], [5.59, 2.48, 31.77], [4.94, 0.01, 31.76], [2.08, 0.01, 31.76], [1.44, 2.48, 31.77], [5.27, 6.19, 30.25], [1.76, 6.19, 30.25], [5.27, 1.25, 30.3], [1.76, 1.25, 30.3], [7.03, 7.48, 30.26], [3.51, 4.88, 30.19], [3.51, 2.04, 30.29], [0.0, 0.48, 30.29], [3.51, 7.9, 30.3], [0.0, 4.48, 30.3], [4.98, 0.01, 28.81], [2.05, 0.01, 28.81], [0.0, 8.73, 28.46], [3.51, 8.73, 28.52], [2.1, 7.45, 28.16], [4.93, 7.45, 28.16]], "largest_force_eV_per_A": 0.04}, "notes_on_the_results": {"warnings": ["Lu₂Ti₂O₇'s bare levels, and so the dipole, are those of its partly filled plane, and may be far from a real surface's. So may the line-up, where the crystals hardly bond.", "Gd₂Ti₂O₇'s bare levels, and so the dipole, are those of its partly filled plane, and may be far from a real surface's. So may the line-up, where the crystals hardly bond."]}, "run_times": ["structure search with the learned potential PET-MAD and D3 (264 atoms): 1,326 s on 16 vCPUs (AMD EPYC).", "r²SCAN+rVV10 potentials and edges of a bulk crystal in our DFT code, 2 runs (22 atoms): 9 to 30 s each on 16 vCPUs (AMD EPYC).", "HSE06 band edges of a bulk crystal in our DFT code, 2 runs (22 atoms): 35 to 91 s each on 60 vCPUs (AMD EPYC).", "r²SCAN+rVV10 relaxation of a slab in our DFT code, 4 runs (132 to 264 atoms): 449 to 4,597 s each on 16 vCPUs (AMD EPYC, Intel Xeon).", "r²SCAN+rVV10 single point of a slab in our DFT code, 3 runs (132 to 264 atoms): 169 to 1,892 s each on 16 vCPUs (AMD EPYC)."]}